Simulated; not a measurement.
{"series": "Adsorption of the compounds MF3 on bare hexagonal La₂O₃(0001)", "what_changes": "the central atom M", "about": "These values are gathered from the members' own records, and the series may have further members that aren't given here. A pair of members is compared in the methods that have both. The methods disagree on it if two put it in opposite orders, each by more than any stated margin, and it's otherwise too close to tell if one is within that margin. Signs are counted likewise. A percentage is null where the mean size is within the margin. Agreement between methods doesn't show that they're right.", "quantities": [{"quantity": "adsorption energy, in eV", "methods_and_checks": ["Plane-wave PAW DFT, with one adsorbate in a periodic slab's cell. A learned potential proposed the poses, r²SCAN+rVV10 relaxed the best, and the other functionals took its lowest structure, which they relaxed again on metals and left as it was elsewhere, so another form may be lower in them. Each value is for the lowest structure found in which the adsorbate stays whole, counted from the clean slab and the free adsorbate, and is negative for binding. A member that reacted in every start, or in effect in its lowest structure, is missing. Reactions weren't searched for and no barrier was calculated, so a member with no remark on a lower product may be only metastable too. Members can also differ in their cell, as each one's coverage shows, and unlike surfaces in their slab's thickness and in how fully they're ended."], "members": [{"member": "BF3", "note": "0.8 per nm²; B bonded to the surface's O at 1.43 Å; its class is unchecked against measurements", "r²SCAN+rVV10": -2.63, "rev-vdW-DF2": -2.29, "RPBE-D3": -1.92, "HSE06-D3": -2.68, "ωB97M-V": -2.64}, {"member": "NF3", "note": "0.8 per nm²; N bonded to the surface's La at 2.92 Å; the search also met a lower product of a reaction, at -6.75 eV in r²SCAN+rVV10; its class is unchecked against measurements", "r²SCAN+rVV10": -0.33, "rev-vdW-DF2": -0.24, "RPBE-D3": -0.15, "HSE06-D3": -0.3, "ωB97M-V": -0.33}, {"member": "ClF3", "note": "0.8 per nm²; F bonded to the surface's La at 2.52 Å; the search also met a lower product of a reaction, at -4.46 eV in r²SCAN+rVV10; its class is unchecked against measurements", "r²SCAN+rVV10": -1.98, "rev-vdW-DF2": -1.89, "RPBE-D3": -1.56, "HSE06-D3": -1.75, "ωB97M-V": -1.43}], "agreement": {"margin": 0.05, "all methods": {"on_each_member's_sign": {"agree": 3, "disagree": 0}, "on_each_pair's_order": {"agree": 3, "disagree": 0}}, "rev-vdW-DF2 against r²SCAN+rVV10": {"on_each_member's_sign": {"agree": 3, "disagree": 0}, "on_each_pair's_order": {"agree": 3, "disagree": 0}, "mean_difference": 0.173, "mean_absolute_difference_as_percent_of_the_mean_size": 10.5, "mean_absolute_difference_in_changes_between_members_as_percent_of_their_mean_size": 10.9}, "RPBE-D3 against r²SCAN+rVV10": {"on_each_member's_sign": {"agree": 3, "disagree": 0}, "on_each_pair's_order": {"agree": 3, "disagree": 0}, "mean_difference": 0.437, "mean_absolute_difference_as_percent_of_the_mean_size": 26.5, "mean_absolute_difference_in_changes_between_members_as_percent_of_their_mean_size": 23.0}, "HSE06-D3 against r²SCAN+rVV10": {"on_each_member's_sign": {"agree": 3, "disagree": 0}, "on_each_pair's_order": {"agree": 3, "disagree": 0}, "mean_difference": 0.07, "mean_absolute_difference_as_percent_of_the_mean_size": 6.3, "mean_absolute_difference_in_changes_between_members_as_percent_of_their_mean_size": 12.2}, "ωB97M-V against r²SCAN+rVV10": {"on_each_member's_sign": {"agree": 3, "disagree": 0}, "on_each_pair's_order": {"agree": 3, "disagree": 0}, "mean_difference": 0.18, "mean_absolute_difference_as_percent_of_the_mean_size": 11.3, "mean_absolute_difference_in_changes_between_members_as_percent_of_their_mean_size": 24.3}}}]}